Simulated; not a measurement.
{"formula": "Sc3Co2Ag", "space_group": "P4/mmm", "property": "Bader charges", "method": {"name": "r²SCAN, with Bader's analysis of the density", "program": "our DFT code", "known_error": "In our tests on over 100 crystals, our DFT code's and VASP's mean charges of an element differed by 0.01 e in the median, and by about 0.3 e at most, in perchlorates, where our DFT code's match a calculation with all the electrons."}, "notes": ["A Bader charge is not an oxidation state: in a salt it's usually smaller, and in an alloy it also counts how the atoms share the space.", "Our own script averages the atoms' charges, and gives any maximum of the density on a bond between two like atoms of a non-metal or metalloid to those atoms.", "Electrons between the atoms, as in an electride, count as an atom's unless the density has a maximum there.", "The remaining notes are on the crystal's structure and ground state.", "r²SCAN can give a metal moments that are too large, or that the real one lacks, and can choose the wrong order."], "values": {"mean_charges_e": {"Sc": 1.44, "Co": -1.57, "Ag": -1.19}, "mean_basin_volumes_Å3": {"Sc": 11.3, "Co": 21.4, "Ag": 25.7}}, "structure": {"cell": {"a": 3.175, "c": 10.149}, "sites": [["Sc", "1a", 0, 0, 0], ["Sc", "2g", 0, 0, 0.3048], ["Co", "2h", 0.5, 0.5, 0.1587], ["Ag", "1d", 0.5, 0.5, 0.5]], "relaxed_in": "r²SCAN", "starting_structure": "a guess, made by putting other elements into another crystal's structure, and relaxing or resizing it with learned potentials"}, "ground_state": {"method": "r²SCAN", "program": "our DFT code", "energy_above_hull_meV_per_atom": 0, "magnetic_order": "antiferromagnetic"}, "run_times": {"this_property": ["Our DFT code, r²SCAN single point with Bader charges (12 atoms, 484 k-points, spin-polarised): 23 s on 16 vCPUs (AMD EPYC)."]}}